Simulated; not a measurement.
{"series": "Core-level shifts of the host's atoms around a guest on a site of O next to an interstitial O in monoclinic ZrO₂", "what_changes": "the guest and the charge, and with them at times the shape or the kind of site", "about": "These values are gathered from the members' own records, and the series may have further members that aren't given here. A pair of members is compared in the methods that have both. The methods disagree on it if two put it in opposite orders, each by more than any stated margin, and it's otherwise too close to tell if one is within that margin. Signs are counted likewise. A percentage is null where the mean size is within the margin. Agreement between methods doesn't show that they're right.", "quantities": [{"quantity": "the O 1s shift of any O that is bonded to H, or else of the defect's own O, or else of the one whose bonds it changes most, or if our count of bonds finds none, of the one within 5.5 Å that has the largest initial-state shift, against its own site in the perfect crystal (or, if it's on none, the mean of the sites), in eV", "methods_and_checks": ["Each is a ΔSCF shift in VASP, with a whole core hole, on r²SCAN's structure in a cell of 144 sites, and is positive for a higher binding energy. A small v is a vacancy. This method missed its lab check: r²SCAN's shifts of hosts' atoms were a mean 56% off those measured for the same bonds at surfaces, at interfaces and in films, mostly too large at charged defects and too small at neutral ones, and its shifts of guests were 89% off. That of Si–H in silicon had the wrong sign, and no metal's line was checked."], "members": [{"member": "Cl_O–O_i(+1)", "note": "The O is part of the defect itself, on no site of O's own or sharing one, and has 1 O at 1.49 Å and 2 Zr at 2.14 to 2.26 Å. The site of O that holds Cl is of kind 2 of 2, which has 3 Zr at 2.05 to 2.16 Å in the perfect crystal.", "r²SCAN": 2.13, "HSE06": 2.27, "PBEsol": 2.01}, {"member": "Cl_O–O_i(-1)", "note": "The O is part of the defect itself, on no site of O's own or sharing one, and has 3 Zr at 2.12 to 2.19 Å, 4 O at 2.39 to 2.65 Å and 1 Cl at 2.64 Å. The empty site of O is of kind 2 of 2, which has 3 Zr at 2.05 to 2.16 Å in the perfect crystal.", "r²SCAN": -1.11, "HSE06": -1.14, "PBEsol": -1.05}], "agreement": {"margin": 0.1, "all methods": {"on_each_member's_sign": {"agree": 2, "disagree": 0}, "on_each_pair's_order": {"agree": 1, "disagree": 0}}, "HSE06 against r²SCAN": {"on_each_member's_sign": {"agree": 2, "disagree": 0}, "on_each_pair's_order": {"agree": 1, "disagree": 0}, "mean_difference": 0.055, "mean_absolute_difference_as_percent_of_the_mean_size": 5.2, "mean_absolute_difference_in_changes_between_members_as_percent_of_their_mean_size": 5.2}, "PBEsol against r²SCAN": {"on_each_member's_sign": {"agree": 2, "disagree": 0}, "on_each_pair's_order": {"agree": 1, "disagree": 0}, "mean_difference": -0.03, "mean_absolute_difference_as_percent_of_the_mean_size": 5.6, "mean_absolute_difference_in_changes_between_members_as_percent_of_their_mean_size": 5.6}}}, {"quantity": "the Zr 3d shift of the defect's own Zr, or else of the one whose bonds it changes most, or if our count of bonds finds none, of the one within 5.5 Å that has the largest initial-state shift, against its own site in the perfect crystal (or, if it's on none, the mean of the sites), in eV", "methods_and_checks": ["Each is a ΔSCF shift in VASP, with a whole core hole, on r²SCAN's structure in a cell of 144 sites, and is positive for a higher binding energy. A small v is a vacancy. This method missed its lab check: r²SCAN's shifts of hosts' atoms were a mean 56% off those measured for the same bonds at surfaces, at interfaces and in films, mostly too large at charged defects and too small at neutral ones, and its shifts of guests were 89% off. That of Si–H in silicon had the wrong sign, and no metal's line was checked."], "members": [{"member": "Cl_O–O_i(+1)", "note": "The Zr is on or near a site of its own, 2.5 Å from the nearest part of the defect, and has 6 O at 2.03 to 2.32 Å and 1 Cl at 2.45 Å. The site of O that holds Cl is of kind 2 of 2, which has 3 Zr at 2.05 to 2.16 Å in the perfect crystal.", "r²SCAN": 0.23, "HSE06": 0.25, "PBEsol": 0.21}, {"member": "Cl_O–O_i(-1)", "note": "The Zr is on or near a site of its own, 2.3 Å from the nearest part of the defect, and has 6 O at 2.07 to 2.19 Å and 1 Cl at 2.49 Å. The empty site of O is of kind 2 of 2, which has 3 Zr at 2.05 to 2.16 Å in the perfect crystal.", "r²SCAN": -0.03, "HSE06": -0.01, "PBEsol": -0.05}], "agreement": {"margin": 0.1, "all methods": {"on_each_member's_sign": {"agree": 1, "disagree": 0, "too_close_to_tell": 1}, "on_each_pair's_order": {"agree": 1, "disagree": 0}}, "HSE06 against r²SCAN": {"on_each_member's_sign": {"agree": 1, "disagree": 0, "too_close_to_tell": 1}, "on_each_pair's_order": {"agree": 1, "disagree": 0}, "mean_difference": 0.02, "mean_absolute_difference_as_percent_of_the_mean_size": 15.4, "mean_absolute_difference_in_changes_between_members_as_percent_of_their_mean_size": 0.0}, "PBEsol against r²SCAN": {"on_each_member's_sign": {"agree": 1, "disagree": 0, "too_close_to_tell": 1}, "on_each_pair's_order": {"agree": 1, "disagree": 0}, "mean_difference": -0.02, "mean_absolute_difference_as_percent_of_the_mean_size": 15.4, "mean_absolute_difference_in_changes_between_members_as_percent_of_their_mean_size": 0.0}}}]}